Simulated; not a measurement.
{"material": "amorphous Si₉₂Ti₈ oxynitride with 33% N", "family": "silicate, aluminate and oxynitride glasses", "design": {"Al": 0, "Mg": 0, "Sr": 0, "La": 0, "Y": 0, "Sc": 0, "Ta": 0, "Ti": 8, "nitrogen": 33}, "nominal_atomic_percent": {"Si": 33.86, "Ti": 2.94, "O": 42.34, "N": 20.85}, "method": "One small cell of this glass, which a learned potential quenched from the melt. r²SCAN in the DFT code relaxed the atoms without spin, in a cell whose volume the potential had set, and HSE06 was run on the result. A gap lies between a cell's highest filled and lowest empty levels at Γ, so tail and defect states count. The formation energy is from the elements' crystals and O₂ and N₂ molecules, with no correction. The quench is many orders of magnitude faster than any real melt's, and the glass has no hydrogen or pores, so a deposited film may be denser or lighter. This composition may crystallise, unmix or lose nitrogen when it is really melted.", "check_against_measurements": "None of these values has been checked against measurements.", "atoms_in_the_cell": {"N": 18, "O": 35, "Si": 28, "Ti": 3}, "shows_crystalline_order": false, "formation_energy_ev_per_atom": -2.214, "r2scan_gap_ev": 1.889, "hse06_gap_ev": 2.993, "relaxation": {"converged": true, "steps": 7, "energy_change_ev": -0.21, "largest_force_left_ev_per_angstrom": 0.04}, "structure_from_the_learned_potential": {"cubic_cell_side_angstrom": 10.289, "positions_angstrom": {"N": [[7.602, 8.154, 4.616], [4.811, 8.478, 5.313], [4.63, 3.14, 2.902], [2.714, 7.63, 3.351], [4.206, 0.67, 6.381], [2.794, 9.947, 4.176], [7.724, 6.455, 9.539], [7.134, 7.367, 1.923], [6.435, 4.834, 1.386], [7.005, 10.275, 6.123], [1.43, 6.267, 8.167], [1.663, 8.054, 6.062], [8.877, 8.882, 0.262], [1.291, 5.307, 2.409], [8.106, 2.553, 6.941], [1.14, 9.708, 1.744], [0.709, 9.076, 8.501], [4.235, 5.774, 1.975]], "O": [[8.286, 4.983, 7.311], [6.891, 7.22, 6.923], [3.16, 7.83, 9.604], [6.055, 1.362, 8.21], [9.124, 4.759, 1.07], [0.708, 3.654, 7.423], [10.23, 0.868, 10.121], [7.636, 2.451, 3.061], [8.834, 0.396, 4.077], [8.467, 0.173, 8.365], [2.184, 1.832, 0.81], [9.641, 9.52, 6.117], [5.814, 4.151, 7.716], [10.195, 1.868, 2.264], [5.884, 8.424, 10.196], [4.262, 10.02, 9.088], [9.627, 8.004, 2.717], [0.246, 5.488, 5.725], [6.058, 6.245, 3.99], [3.386, 2.004, 8.622], [4.329, 3.349, 0.292], [1.534, 0.555, 6.404], [8.768, 5.798, 3.589], [5.564, 0.703, 4.073], [9.711, 3.113, 4.414], [9.465, 7.214, 7.305], [3.225, 4.434, 7.21], [4.921, 3.521, 5.374], [3.039, 5.014, 4.272], [2.046, 4.014, 9.588], [2.64, 2.366, 4.751], [3.816, 9.324, 1.42], [7.619, 3.691, 9.502], [0.816, 7.424, 0.384], [4.947, 6.09, 6.123]], "Si": [[8.064, 6.58, 7.81], [8.305, 9.578, 5.213], [3.043, 8.34, 4.906], [2.953, 2.749, 9.994], [8.249, 7.32, 3.282], [2.774, 0.861, 5.394], [1.872, 4.615, 8.106], [2.616, 9.207, 2.58], [0.827, 9.425, 6.779], [5.917, 6.214, 2.361], [5.408, 10.088, 5.475], [1.559, 7.652, 9.231], [4.296, 8.864, 10.197], [7.358, 3.715, 7.913], [0.647, 6.724, 6.692], [6.045, 7.206, 5.429], [4.849, 4.201, 1.538], [4.47, 0.943, 8.06], [2.756, 5.966, 2.916], [7.403, 7.862, 0.287], [10.251, 8.472, 1.314], [4.712, 4.63, 6.661], [7.462, 1.016, 7.411], [9.623, 9.87, 9.314], [7.73, 4.947, 0.251], [3.63, 3.539, 4.256], [9.112, 1.858, 3.494], [0.821, 1.017, 1.181]], "Ti": [[6.027, 2.404, 3.895], [9.687, 3.85, 6.222], [9.973, 4.702, 2.705]]}}, "structure_relaxed_by_dft": {"cubic_cell_side_angstrom": 10.289, "positions_angstrom": {"N": [[7.64, 8.111, 4.599], [4.819, 8.473, 5.251], [4.684, 3.183, 2.932], [2.681, 7.617, 3.358], [4.183, 0.628, 6.403], [2.788, 9.939, 4.178], [7.72, 6.478, 9.507], [7.167, 7.34, 1.907], [6.46, 4.822, 1.367], [7.003, 10.243, 6.118], [1.399, 6.279, 8.187], [1.647, 8.068, 6.059], [8.865, 8.901, 0.267], [1.326, 5.244, 2.356], [8.046, 2.541, 6.916], [1.114, 9.745, 1.764], [0.692, 9.089, 8.504], [4.255, 5.769, 1.972]], "O": [[8.291, 4.981, 7.275], [6.858, 7.174, 6.894], [3.155, 7.818, 9.605], [6.032, 1.341, 8.207], [9.177, 4.8, 0.943], [0.712, 3.63, 7.456], [10.207, 0.901, 10.124], [7.701, 2.553, 3.228], [8.842, 0.364, 4.048], [8.448, 0.18, 8.367], [2.151, 1.863, 0.829], [9.63, 9.546, 6.126], [5.806, 4.201, 7.714], [10.171, 1.945, 2.274], [5.869, 8.405, 10.197], [4.222, 10.027, 9.125], [9.662, 7.986, 2.722], [0.263, 5.472, 5.771], [6.115, 6.192, 3.981], [3.376, 2.02, 8.627], [4.327, 3.32, 0.313], [1.524, 0.575, 6.407], [8.833, 5.739, 3.524], [5.543, 0.776, 4.12], [9.847, 2.993, 4.55], [9.438, 7.229, 7.258], [3.205, 4.452, 7.231], [4.887, 3.501, 5.415], [3.033, 5.001, 4.252], [2.05, 4.034, 9.616], [2.649, 2.345, 4.726], [3.79, 9.286, 1.432], [7.613, 3.706, 9.465], [0.826, 7.458, 0.411], [4.882, 6.101, 6.063]], "Si": [[8.05, 6.575, 7.781], [8.304, 9.552, 5.193], [3.033, 8.338, 4.902], [2.944, 2.751, 10.006], [8.295, 7.264, 3.265], [2.769, 0.855, 5.394], [1.862, 4.635, 8.137], [2.593, 9.2, 2.581], [0.815, 9.442, 6.779], [5.952, 6.192, 2.351], [5.402, 10.085, 5.475], [1.556, 7.669, 9.252], [4.285, 8.847, 10.208], [7.341, 3.727, 7.882], [0.633, 6.754, 6.709], [6.051, 7.192, 5.386], [4.882, 4.198, 1.524], [4.45, 0.933, 8.083], [2.763, 5.961, 2.888], [7.398, 7.865, 0.285], [10.231, 8.494, 1.321], [4.692, 4.661, 6.655], [7.432, 1.005, 7.401], [9.598, 9.894, 9.327], [7.749, 4.961, 0.212], [3.64, 3.532, 4.258], [9.154, 1.857, 3.572], [0.787, 1.048, 1.189]], "Ti": [[6.057, 2.465, 3.975], [9.727, 3.868, 6.237], [10.005, 4.64, 2.58]]}}, "run_times": ["a learned potential's quench at 7 K/ps in LAMMPS, 4 melts to a run, 4 runs (402 atoms): 4,120 to 4,490 s each on 4 vCPUs (AMD EPYC).", "a learned potential's quench of 6 small cells in LAMMPS (79 atoms): 204 s on 4 vCPUs (AMD EPYC).", "r²SCAN relaxation, 6 runs (76 to 84 atoms): 25 to 81 s each on 16 vCPUs (Intel Xeon).", "r²SCAN single point, 6 runs (76 to 84 atoms): 7 to 16 s each on 16 vCPUs (Intel Xeon).", "HSE06 single point, 6 runs (76 to 84 atoms): 16 to 55 s each on 16 vCPUs (Intel Xeon)."]}